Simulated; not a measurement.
{"property": "binding of a point defect to a dislocation", "host": "Al", "host_structure": "fcc", "dislocation": "1/2⟨110⟩ edge dislocation", "burgers_vector": "1/2⟨110⟩, 2.84 Å long", "line": "⟨112⟩", "glide_plane": "{111}", "defect": "Fe in place of Al", "series": ["Substitutes for Al, and its vacancy, at the 1/2⟨110⟩ edge dislocation in Al, by defect", "Fe in place of Al at the dislocations of Al, by dislocation", "Substitutional Fe at the 1/2⟨110⟩ edge dislocation in fcc elements, by host"], "definition": "The defect's energy in the perfect crystal less that at its best place found at the core, each over the same cell without it, so that a positive value means attraction. The defect is defined by the atoms added and removed, and may take any shape.", "cell": "A periodic cell of 744 atoms, 9.8 Å long along the line, has two straight dislocations of opposite sign. Each lies 25 Å from the nearest other, and the cell was strained to cancel its mean normal stresses across the line, which leaves shear stresses of up to 0.4 GPa. Like dislocations repeat every 44 Å on a glide plane, which makes a split or spread core narrower than a lone one. One dislocation takes the defect.", "method": "Plane-wave PAW DFT in our DFT code, at 0 K, with no vibrations or spin–orbit coupling. Every run has a cutoff of 330 eV (the middle of its fade, and below the program's default for many elements) and Gaussian smearing of 0.25 eV. PBEsol relaxed the structures, at its own lattice. The values in r²SCAN and RPBE are single points on those, scaled to each one's own volume. Each supercell's energy follows our DFT code's search for lower electronic states, magnetic ones included. The reference is a perfect supercell of 288 atoms with the same length along the line. Forces are under 0.02 eV/Å, with the atoms over 11 Å across the line from the defect held, on a 1×1×2 k-mesh that is shifted by a quarter step. Half-shifted meshes of 2×2×7 and 3×3×7 in the two cells, run from the same moments with no new search, change PBEsol's binding by -0.05 eV, which is added to each method's value. They also decide between places within 0.08 eV.", "search": "At the core the learned potential PET-OMat made 45 relaxations, from unlike sites and from random leaps. DFT relaxed 5 structures: the lowest of those and some sites picked for their strain or bonding. The perfect crystal was searched likewise, with 2 in DFT.", "known_errors": "This kind of calculation narrowly missed its check against measurements. r²SCAN gave 9 of 13 bindings within a factor of 1.5 (median error 18%), while H in Al, N in Fe, O in Ta and Ag in Al were 36 to 70% too weak. Differences between like cases had 13 of 16 signs right, but a median error of 53%, where 50% was allowed. That covers only the hosts Al, Fe, Ni, Cu, Ag, Ta and W. In a test with embedded-atom potentials, this cell bound a vacancy 16% more strongly in Al and 26% more strongly in Cu than a cell over twice as wide. In 5 DFT repeats, a line at least half as long again changed the binding by 0.015 eV (3%) on average. In 11 random cases, a search twice as wide and from another seed changed none by over 0.03 eV (3%). On nine bindings in Al, Cu, Mo and W, eight of them in smaller cells, r²SCAN in VASP differed by 0.012 eV (2%) on average, and by at most 0.035 eV (9%). On 27 in Al, Nb and Ta it differed by 0.029 eV (4%) on average, and most for Fe, whose moments differed too: by 0.12 eV (14%) in Ta, and by 0.23 eV in Nb, where our DFT code found no binding. In 58 tests of r²SCAN, PBEsol and RPBE on small cells, these settings gave forces within 0.5% of those at 600 eV with the default cores.", "doubts": ["Some of these results are doubtful; see the notes after them."], "binding_energy_eV": {"PBEsol": 0.35, "r²SCAN": 0.19, "RPBE": 0.26}, "agreement": "All find attraction. They span 0.16 eV, or 60% of their mean size.", "by_place": {"about": "PBEsol's binding at each unlike place that it relaxed, on the relaxations' mesh, plus the finer meshes' change of the best place's binding. So the other rows can be 0.1 eV off.", "columns": ["x from the core's middle (Å)", "y", "the clean site's volume (% over the crystal's)", "nearest atoms", "binding (eV)"], "rows": [[-3.4, -1.2, -2.0, "11 Al at 2.53–2.82 Å", 0.35], [4.6, -1.2, -1.9, "11 Al at 2.55–2.83 Å", 0.32], [3.3, -3.4, -2.4, "12 Al at 2.62–2.83 Å", 0.11], [3.4, -12.7, 0.0, "12 Al at 2.71–2.75 Å", 0.01, "between the dislocations"], [-2.1, 1.5, 8.0, "11 Al at 2.55–3.00 Å", -0.42]]}, "structures_in_PBEsol": {"about": "Of the main states. Atoms are given in Å from the guest, with z along the line, and at the core y normal to {111}. The crystal's nearest neighbours are 2.84 Å apart. A Löwdin charge depends on its basis, and suits only a comparison of the two places.", "clean_core": {"atoms_unlike_the_crystal's_by_common_neighbour_analysis_in_4.92_ang_of_line": {"hcp": 7, "other": 8}}, "at_the_core": {"ang_from_the_core's_middle": 3.6, "side": "the extra half-plane's (compressed)", "clean_site's_Voronoi_volume_percent_over_the_crystal's": -2.0, "nearest_atoms": "11 Al at 2.53–2.82 Å", "ang_off_its_site": 0.17, "host_atoms_that_moved_over_0.3_bonds": 0, "Lowdin_charge_e": 0.44, "moment_added_to_the_cell_muB": 0.0, "atoms": ["Fe 0.00 0.00 0.00", "Al 2.52 0.22 -0.10", "Al -2.53 0.34 0.10", "Al 1.26 0.22 2.24", "Al -1.42 -2.03 -0.72", "Al 1.25 -2.14 -0.75", "Al -1.26 0.27 -2.27", "Al -0.60 2.35 1.08", "Al -0.08 -2.10 1.64", "Al 0.79 2.33 -1.21", "Al 1.30 0.04 -2.48", "Al -1.34 0.14 2.48", "Al -2.25 2.67 -1.44", "Al 2.65 -2.24 1.69", "Al 2.62 2.57 1.31", "Al -2.85 -2.08 1.75", "Al -0.10 -2.22 -3.26"]}, "in_the_perfect_crystal": {"nearest_atoms": "12 Al at 2.73–2.74 Å", "ang_off_its_site": 0.0, "host_atoms_that_moved_over_0.3_bonds": 0, "Lowdin_charge_e": 0.49, "moment_added_to_the_cell_muB": 0.6, "guest's_Hirshfeld_moment_muB": 0.7, "atoms": ["Fe 0.00 0.00 0.00", "Al 0.00 2.22 -1.58", "Al 0.00 -2.22 1.58", "Al -2.73 0.00 0.00", "Al 2.73 0.00 0.00", "Al -1.36 -2.23 -0.80", "Al 1.36 2.23 0.80", "Al -1.36 2.23 0.80", "Al 1.36 -2.23 -0.80", "Al -1.37 0.00 -2.37", "Al 1.37 0.00 2.37", "Al -1.36 0.00 2.38", "Al 1.36 0.00 -2.38", "Al -2.85 2.33 -1.64", "Al 2.85 -2.33 1.64", "Al -2.85 -2.33 1.65", "Al 2.86 2.33 -1.65", "Al 0.00 2.32 3.32", "Al 0.00 -2.32 -3.32"]}}, "notes_on_the_results": {"doubts": ["The defect's moment at the core is 1.6 μB in r²SCAN, but its structure was relaxed with 0.0."]}, "run_times": ["PBEsol relaxation of the host alone in the dipole's cell, with a search for lower electronic states, in our DFT code (744 atoms): 41 s on one H100.", "a search of a defect's sites and shapes, with the learned potential PET-OMat, 2 runs (288 to 744 atoms): 66 to 146 s each on 16 vCPUs (AMD EPYC).", "PBEsol relaxation of the defect in the dipole's cell, with a search for lower electronic states, in our DFT code, 5 runs (744 atoms): 65 to 106 s each on one H100.", "PBEsol single point of the host alone in the dipole's cell, on a finer mesh, in our DFT code (744 atoms): 31 s on one H100.", "PBEsol single point of the defect in the dipole's cell, on a finer mesh, in our DFT code, 2 runs (744 atoms): 37 to 38 s each on one H100.", "r²SCAN single point of the defect in the dipole's cell, with a search for lower electronic states, in our DFT code (744 atoms): 64 s on one H100.", "r²SCAN single point of the host alone in the dipole's cell, with a search for lower electronic states, in our DFT code (744 atoms): 47 s on one H100.", "RPBE single point of the defect in the dipole's cell, with a search for lower electronic states, in our DFT code (744 atoms): 77 s on one H100.", "RPBE single point of the host alone in the dipole's cell, with a search for lower electronic states, in our DFT code (744 atoms): 30 s on one H200.", "PBEsol relaxation of the host alone in the perfect supercell, with a search for lower electronic states, in our DFT code (288 atoms): 209 s on 8 vCPUs (AMD EPYC).", "PBEsol relaxation of the defect in the perfect supercell, with a search for lower electronic states, in our DFT code, 2 runs (288 atoms): 19 to 20 s each on one H100.", "PBEsol single point of the host alone in the perfect supercell, on a finer mesh, in our DFT code (288 atoms): 161 s on 32 vCPUs (AMD EPYC).", "PBEsol single point of the defect in the perfect supercell, on a finer mesh, in our DFT code (288 atoms): 41 s on one H100.", "r²SCAN single point of the defect in the perfect supercell, with a search for lower electronic states, in our DFT code (288 atoms): 18 s on one H100.", "r²SCAN single point of the host alone in the perfect supercell, with a search for lower electronic states, in our DFT code (288 atoms): 309 s on 8 vCPUs (AMD EPYC).", "RPBE single point of the defect in the perfect supercell, with a search for lower electronic states, in our DFT code (288 atoms): 15 s on one H100.", "RPBE single point of the host alone in the perfect supercell, with a search for lower electronic states, in our DFT code (288 atoms): 231 s on 8 vCPUs (AMD EPYC)."]}